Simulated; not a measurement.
{"formula": "RaAg6Se4", "space_group": "I4/mmm", "property": "band gap", "method": {"name": "HSE06, without phonons or spin–orbit coupling, but for the values that name the coupling", "program": "dft", "known_error": "In our tests on 80 compounds of Cu or Ag, HSE06 missed the measured gap by 0.35 eV on average, and was usually too narrow."}, "notes": ["The change that spin–orbit coupling makes to the gap is from HSE06 made self-consistent with it.", "Coordinates of k are in the reciprocal axes of the conventional cell.", "The remaining notes are on the crystal's structure and ground state.", "Nearly all the compounds of Ra from which the hull is built are copies of like elements' compounds, so a missing competing phase is likelier than usual.", "r²SCAN puts Cu's and Ag's filled d levels too high, so such a compound's gap is typically 0.6 to 1.1 eV too narrow, and can close."], "caution": "Some of these results are doubtful; see the notes after them.", "values": {"band_gap_eV": 0.16, "gap_type": "indirect, but nearly direct", "valence_top_at": "zone-boundary point k = (0, 0, 1)", "conduction_bottom_at": "Γ", "least_direct_gap_eV": 0.17, "least_direct_gap_at": "Γ", "band_gap_with_spin_orbit_eV": 0.06, "gap_type_with_spin_orbit": "direct, or nearly so", "least_direct_gap_with_spin_orbit_eV": 0.06}, "structure": {"cell": {"a": 4.306, "c": 28.146}, "sites": [["Ag", "4d", 0, 0.5, 0.25], ["Ag", "8g", 0, 0.5, 0.1256], ["Ra", "2a", 0, 0, 0], ["Se", "4e", 0, 0, 0.1882], ["Se", "4e", 0, 0, 0.436]], "relaxed_in": "r²SCAN", "starting_structure": "a guess, made by putting other elements into another crystal's structure, with its cell estimated from like compounds, by learned potentials and a fit to DFT's volumes"}, "ground_state": {"method": "r²SCAN", "program": "dft", "energy_above_hull_meV_per_atom": 34, "band_gap_eV": 0.0, "band_gap_with_spin_orbit_eV": 0.0, "magnetic_order": "none"}, "notes_on_the_results": {"notes": ["At their nearest, the two edges' k-points lie 0.22 Å⁻¹ apart.", "In so narrow a gap the coupling may have inverted the bands, which this calculation doesn't check."]}, "run_times": {"this_property": ["HSE06 single point with band energies, 4 runs (11 atoms, 49 k-points): from 20 s to 30 s (both of those: bands at 3 k-points) on 32 vCPUs (Intel Xeon), summing to 98 s.", "HSE06 single point (11 atoms, 49 k-points): 24 s on 16 vCPUs (Intel Xeon).", "HSE06+SOC single point with band energies, 4 runs (11 atoms, 49 k-points): from 38 min (bands at 1 k-point) to 62 min (bands at 3 k-points) on 32 vCPUs (Intel Xeon), summing to 3.4 h.", "Together these used 110 vCPU-hours."]}}